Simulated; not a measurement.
{"series": "Pairs of a vacancy of Ga with a defect on a site of Ga in zinc-blende GaP, at the charge -3", "what_changes": "the partner", "about": "These values are gathered from the members' own records, and the series may have further members that aren't given here. A pair of members is compared in the methods that have both. The methods disagree on it if two put it in opposite orders, each by more than any stated margin, and it's otherwise too close to tell if one is within that margin. Signs are counted likewise. A percentage is null where the mean size is within the margin. Agreement between methods doesn't show that they're right.", "quantities": [{"quantity": "the relaxation volume with the Fermi level tied to the valence band's edge, in Å³", "methods_and_checks": ["Plane-wave PAW DFT, from supercells' stresses, with each method on its own lattice. Against measurements, and as a share of their mean size, HSE06 missed the volumes of 12 dopants in Si, Ge, GaAs and diamond by 20% on average, the pressure shifts of 16 levels in Si, Ge, GaAs and InP by 19%, and the traceless dipoles of 6 defects in Si and diamond by 26%, with every clear sign right. Most of those levels' shifts are largely the band's own. No other host was checked, and so no oxide or nitride."], "members": [{"member": "Cd on a site of Ga", "note": "In the search this pair lay above its separated parts at every Fermi level, so it isn't bound, and would last only while they can't move.", "HSE06": -4.0, "DD-r²SCAN": -3.2, "r²SCAN": -4.1}, {"member": "Mg on a site of Ga", "note": "In the search this pair lay above its separated parts at every Fermi level, so it isn't bound, and would last only while they can't move.", "HSE06": -6.6, "DD-r²SCAN": -5.4, "r²SCAN": -6.1}], "agreement": {"margin": 0.7, "all methods": {"on_each_member's_sign": {"agree": 2, "disagree": 0}, "on_each_pair's_order": {"agree": 1, "disagree": 0}}, "DD-r²SCAN against HSE06": {"on_each_member's_sign": {"agree": 2, "disagree": 0}, "on_each_pair's_order": {"agree": 1, "disagree": 0}, "mean_difference": 1.0, "mean_absolute_difference_as_percent_of_the_mean_size": 18.9, "mean_absolute_difference_in_changes_between_members_as_percent_of_their_mean_size": 15.4}, "r²SCAN against HSE06": {"on_each_member's_sign": {"agree": 2, "disagree": 0}, "on_each_pair's_order": {"agree": 1, "disagree": 0}, "mean_difference": 0.2, "mean_absolute_difference_as_percent_of_the_mean_size": 5.7, "mean_absolute_difference_in_changes_between_members_as_percent_of_their_mean_size": 23.1}}}]}